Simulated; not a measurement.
{"property": "nucleation of a metal on a surface: a small cluster, flat against heaped", "metal": "Fe", "atoms": 2, "substrate": "monolayer WSe₂", "series": ["Fe clusters on monolayer WSe₂, by the number of atoms", "Clusters of 2 atoms on monolayer WSe₂, by the metal", "Clusters of 2 Fe atoms, by the substrate"], "slab": "It's one free-standing layer. Its cell has 48 atoms.", "method": "Plane-wave PAW DFT, with a dipole correction, a 2×2 k-mesh and 0.03 eV of Gaussian smearing, from which the energies are extrapolated to none. r²SCAN+rVV10 (cutoff 510 eV) chose the structures. PBEsol (420 eV) and rev-vdW-DF2 (420 eV) relaxed those again wherever they give a value, with no wider search. Each of these has its own lattice constant. HSE06+D3(BJ) (420 eV) gives single points on r²SCAN+rVV10's structures. In the DFT code each final energy had a search for lower electronic states with collinear spins, which doesn't try every magnetic order. There is no spin–orbit, zero-point or thermal term, and no vibrations were calculated. The free atom is in each method's lowest state, which needn't be the real atom's.", "search": "The learned potentials PET-MAD-S v1.6.0 and PET-OMat-S v1.0.0 (with D3) and a third one relaxed 350 random, grown and altered starts, and any that split or came within 4.3 Å of its periodic image was dropped. r²SCAN+rVV10 at 450 eV on a 1×1 k-mesh shifted off Γ began to relax 15 of their low structures, and went on with 7, of which 4 had the full settings. A potential also chose some of the relaxations' steps, but every structure here ends on DFT's own forces (at most 0.06 eV/Å, or 0.08 in the other relaxed methods).", "definitions": "A cluster is heaped if an atom sits on top of others, or stands over 1.2 Å above one and clearly further from the slab, so an upright one counts. Any other is called flat, and can be tilted, puckered or even three-dimensional. Either may be a saddle. One under which a bond of the slab has parted counts apart, as reacted. Reactions, alloying and defects weren't searched for. But for their difference, the energies are of the lower of flat and heaped, and a positive binding is a gain.", "known_errors": "This method missed our own marks against measurements. In r²SCAN+rVV10, dimers' binding on metals had a median error of 47% (0.09 eV; always guessing the measured median gives 34%), too strong in 6 of 14, with the right sign in 10 of 11 changes over 0.1 eV. Lone atoms' binding, nearly all on metals, had a median error of 26% (0.53 eV; always guessing the measured median gives 15%), too strong in 21 of 26, with the right sign in 48 of 62 changes over 0.1 eV. Whether the flat cluster of six is the lower gave the observed wetting in 50 of 59 pairs, and wrongly said 'wets' in 9 and 'does not wet' in 0, while guessing that metals alone are wetted gets 50. No nitride, silica or passivated face was among these. A search of twice the effort from another seed, on 25 random pairs of this sort, ended over 0.1 eV lower for 8 of 129 structures and as much higher for 1 (by at most 1.2 eV, or 11% of that one's binding against free atoms). It found 6 forms that the first hadn't, and missed 3. With a denser mesh (and a metal one layer thicker) or a wider sheet, the binding per atom of 12 clusters of four against free atoms moved by at most 0.09 eV (2%). Heaped less flat moved by at most 0.11 eV (10% of its mean size), but for one case whose new search missed the lowest heap, by 2.0 eV.", "doubts": ["Some of these results are doubtful; see the notes after them."], "note": "Its flat form's atoms differ in height by 1.3 Å, so that form isn't a level layer.", "energies_eV": {"heaped less flat, for the whole cluster (positive if flat is lower)": {"r²SCAN+rVV10": -0.06, "PBEsol": 0.06, "rev-vdW-DF2": -0.04, "HSE06+D3(BJ)": -0.11}, "binding per atom, against lone adatoms": {"r²SCAN+rVV10": 0.4, "PBEsol": 0.26, "rev-vdW-DF2": 0.42}, "binding of the last atom, against a lone adatom": {"r²SCAN+rVV10": 0.79, "PBEsol": 0.52, "rev-vdW-DF2": 0.85}, "energy per atom over the bulk metal": {"r²SCAN+rVV10": 3.21, "PBEsol": 3.27, "rev-vdW-DF2": 3.06}, "binding per atom, against free atoms": {"r²SCAN+rVV10": 1.67, "PBEsol": 2.39, "rev-vdW-DF2": 1.97, "HSE06+D3(BJ)": 1.09}}, "agreement_on_the_sign": {"heaped less flat, for the whole cluster (positive if flat is lower)": "the methods disagree", "binding per atom, against lone adatoms": "all 4 methods agree"}, "reacted_over_the_lowest_intact_in_r²SCAN+rVV10_eV": -2.44, "structures_in_r²SCAN+rVV10": {"surface_cell_ang": [[13.2, 0.0], [6.6, 11.43]], "flat": {"shape": "a line", "raised_atoms": 0, "distances_between_neighbours_ang": [2.21], "each_atom's_nearest_in_the_slab_ang": ["Se 2.46", "Se 2.31, Se 2.31, Se 2.39"], "heights_over_the_clean_slab's_highest_atom_but_H_ang": [2.5, 1.2], "largest_move_of_a_slab_atom_but_H_ang": 0.18, "bader_charge_e": 0.53, "atoms'_Hirshfeld_moments_muB": [3.6, 2.6], "moment_of_the_cell_muB": 6.0, "highest_filled_and_lowest_empty_level_on_the_mesh_from_the_vacuum_eV": [-4.28, -3.59], "binding_within_the_cluster_lifted_off_and_frozen_eV": 1.79, "binding_of_that_frozen_cluster_to_the_slab_eV": 1.5, "distance_to_its_periodic_image_ang": 11.8, "atoms_from_its_middle_ang": ["Fe -0.77 0.45 0.65", "Fe 0.77 -0.45 -0.65"], "nearest_slab_atoms_ang": ["Se 0.73 -2.48 -1.76", "Se 2.51 0.61 -1.76", "Se -1.04 0.60 -1.79", "W 0.73 -0.42 -3.39"]}, "heaped": {"shape": "a line", "raised_atoms": 1, "distances_between_neighbours_ang": [2.17], "each_atom's_nearest_in_the_slab_ang": ["Se 2.34, Se 2.35, Se 2.36", "Se 3.89"], "heights_over_the_clean_slab's_highest_atom_but_H_ang": [1.24, 3.41], "largest_move_of_a_slab_atom_but_H_ang": 0.17, "bader_charge_e": 0.4, "atoms'_Hirshfeld_moments_muB": [2.4, 3.7], "moment_of_the_cell_muB": 6.0, "highest_filled_and_lowest_empty_level_on_the_mesh_from_the_vacuum_eV": [-4.04, -3.33], "binding_within_the_cluster_lifted_off_and_frozen_eV": 1.78, "binding_of_that_frozen_cluster_to_the_slab_eV": 1.57, "distance_to_its_periodic_image_ang": 13.2, "atoms_from_its_middle_ang": ["Fe 0.01 0.02 -1.09", "Fe -0.01 -0.02 1.09"], "nearest_slab_atoms_ang": ["Se -0.01 -2.00 -2.26", "Se -1.77 1.00 -2.26", "Se 1.80 1.03 -2.26", "W 0.01 0.01 -3.88"]}, "reacted": {"shape": "a line", "distances_between_neighbours_ang": [2.31], "each_atom's_nearest_in_the_slab_ang": ["Se 2.39, W 2.59, W 2.59", "Se 2.24, Se 2.45, Se 2.45"], "heights_over_the_clean_slab's_highest_atom_but_H_ang": [0.12, 1.28], "slab_bonds_parted": {"Se–W": 3}, "largest_move_of_a_slab_atom_but_H_ang": 2.52, "bader_charge_e": 1.05, "atoms'_Hirshfeld_moments_muB": [3.0, 3.1], "moment_of_the_cell_muB": 6.0, "highest_filled_and_lowest_empty_level_on_the_mesh_from_the_vacuum_eV": [-5.27, -4.34], "distance_to_its_periodic_image_ang": 11.6, "atoms_from_its_middle_ang": ["Fe -0.86 0.50 -0.58", "Fe 0.86 -0.50 0.58"], "nearest_slab_atoms_ang": ["Se -0.76 0.44 1.81", "Se 2.73 0.37 -0.75", "Se 1.05 -2.55 -0.75", "W -2.21 -0.60 -2.50", "W -0.58 2.21 -2.50", "W 0.97 -0.56 -2.37", "Se -3.81 0.34 -0.78", "Se -2.20 3.13 -0.78", "Se -2.21 -2.47 -0.77", "Se 1.03 3.15 -0.77"]}}, "states_in_HSE06+D3(BJ)": {"flat": {"moment_of_the_cell_muB": 6.0, "highest_filled_and_lowest_empty_level_on_the_mesh_from_the_vacuum_eV": [-4.55, -3.29]}, "heaped": {"moment_of_the_cell_muB": 6.0, "highest_filled_and_lowest_empty_level_on_the_mesh_from_the_vacuum_eV": [-4.16, -3.03]}, "clean slab": {"band_edges_from_the_vacuum_on_a_3x3_mesh_through_Gamma_eV": [-5.48, -3.44]}, "D3's_part_of_heaped_less_flat_which_can_jump_with_coordination_eV": 0.13}, "lone_adatom": {"binding_against_the_free_atom_eV": {"r²SCAN+rVV10": 1.28, "PBEsol": 2.13, "rev-vdW-DF2": 1.54}, "in_r²SCAN+rVV10": {"each_atom's_nearest_in_the_slab_ang": ["Se 2.25, Se 2.25, Se 2.25"], "heights_over_the_clean_slab's_highest_atom_but_H_ang": [1.01], "largest_move_of_a_slab_atom_but_H_ang": 0.19, "bader_charge_e": 0.52, "atoms'_Hirshfeld_moments_muB": [2.3], "moment_of_the_cell_muB": 2.0, "highest_filled_and_lowest_empty_level_on_the_mesh_from_the_vacuum_eV": [-4.3, -3.41]}}, "free_atom's_unpaired_electrons": {"r²SCAN+rVV10": 4.0, "PBEsol": 4.0, "rev-vdW-DF2": 4.0, "HSE06+D3(BJ)": 4.0}, "bulk_metal_cohesive_energy_eV": {"r²SCAN+rVV10": 4.88, "PBEsol": 5.66, "rev-vdW-DF2": 5.03}, "clean_slab_in_r²SCAN+rVV10": {"band_edges_from_the_vacuum_on_a_3x3_mesh_through_Gamma_eV": [-5.35, -3.64]}, "notes_on_the_results": {"doubts": ["With 2 Fe a reacted structure lies lower in r²SCAN+rVV10, so the intact ones that the energies use are only metastable."]}, "run_times": ["relaxations with a learned potential, and not DFT, 6 runs (49 to 50 atoms): 1 to 7 s each on one shared H100.", "search for a cluster's structures on the learned potential PET-MAD-S v1.6.0, 2 runs (49 to 50 atoms): 161 to 243 s each on 8 vCPUs (AMD EPYC).", "search for a cluster's structures on the learned potential PET-OMat-S v1.0.0, 2 runs (49 to 50 atoms): 72 to 163 s each on 8 vCPUs (AMD EPYC).", "r²SCAN+rVV10 points of a first look at a cluster, in the DFT code, 6 runs (49 to 50 atoms): 261 to 762 s each on 8 vCPUs (AMD EPYC 9755, Intel Xeon).", "r²SCAN+rVV10 points of a first look at a cluster (first steps chosen on PET-MAD-S v1.6.0, corrected to them), in the DFT code, 7 runs (49 to 50 atoms): 258 to 809 s each on 8 vCPUs (AMD EPYC 9755, Intel Xeon).", "r²SCAN+rVV10 points of a first look at a cluster (first steps chosen on PET-OMat-S v1.0.0, corrected to them), in the DFT code, 8 runs (49 to 50 atoms): 205 to 808 s each on 8 vCPUs (AMD EPYC 9755, Intel Xeon).", "r²SCAN+rVV10 points that relax a cluster (first steps chosen on PET-MAD-S v1.6.0, corrected to them), in the DFT code, 3 runs (49 to 50 atoms): 238 to 467 s each on 8 vCPUs (AMD EPYC 9755, Intel Xeon).", "r²SCAN+rVV10 points that relax a cluster (first steps chosen on PET-OMat-S v1.0.0, corrected to them), in the DFT code, 5 runs (49 to 50 atoms): 234 to 1,178 s each on 8 vCPUs (AMD EPYC 9755, Intel Xeon).", "r²SCAN+rVV10 points that relax a cluster, in the DFT code, 2 runs (49 to 50 atoms): 264 to 804 s each on 8 vCPUs (AMD EPYC 9755, Intel Xeon).", "r²SCAN+rVV10 points that relax a cluster, with the search for lower states (first steps chosen on PET-MAD-S v1.6.0, corrected to them), in the DFT code, 2 runs (49 to 50 atoms): 669 to 1,942 s each on 16 vCPUs (Intel Xeon, Intel Xeon Platinum 8375C).", "r²SCAN+rVV10 points that relax a cluster, with the search for lower states (first steps chosen on PET-OMat-S v1.0.0, corrected to them), in the DFT code, 2 runs (50 atoms): 591 to 1,304 s each on 16 vCPUs (AMD EPYC, Intel Xeon 6975P-C).", "r²SCAN+rVV10 points that relax a cluster, with the search for lower states, in the DFT code, 2 runs (49 to 50 atoms): 480 to 2,613 s each on 16 vCPUs (Intel Xeon, Intel Xeon Platinum 8488C).", "PBEsol points that relax a cluster, with the search for lower states (first steps chosen on PET-MAD-S v1.6.0, corrected to them), in the DFT code, 2 runs (49 to 50 atoms): 170 to 685 s each on 16 vCPUs (AMD EPYC, Intel Xeon Platinum 8488C).", "rev-vdW-DF2 points that relax a cluster, with the search for lower states (first steps chosen on PET-MAD-S v1.6.0, corrected to them), in the DFT code, 2 runs (49 to 50 atoms): 410 to 432 s each on 16 vCPUs (Intel Xeon, Intel Xeon Platinum 8488C).", "HSE06+D3(BJ) single point of a cluster on its slab, with the search for lower states, in the DFT code, 3 runs (49 to 50 atoms): 744 to 5,460 s each on 32 vCPUs (AMD EPYC, AMD EPYC 9755, Intel Xeon).", "r²SCAN+rVV10 single points of a cluster lifted off its slab, with the search for lower states, in the DFT code, 2 runs (2 atoms): 395 to 902 s each on 8 vCPUs (Intel Xeon).", "PBEsol points that relax a cluster, with the search for lower states, in the DFT code (50 atoms): 559 s on 16 vCPUs (Intel Xeon 6975P-C).", "rev-vdW-DF2 points that relax a cluster, with the search for lower states, in the DFT code (50 atoms): 667 s on 16 vCPUs (Intel Xeon).", "r²SCAN+rVV10 scan of a sheet's lattice constant in the DFT code (3 atoms): 15 s on 8 vCPUs (AMD EPYC).", "r²SCAN+rVV10 relaxation of a clean slab (48 atoms): 223 s on 16 vCPUs (AMD EPYC).", "test of whether clusters break a slab's bonds, on the learned potential PET-MAD-S v1.6.0 (52 atoms): 84 s on 4 vCPUs (Intel Xeon).", "test of whether clusters break a slab's bonds, on the learned potential PET-OMat-S v1.0.0 (52 atoms): 78 s on 4 vCPUs (Intel Xeon).", "drawing of a cluster's random starts, 14 runs (49 to 54 atoms): 2 to 5 s each on 4 vCPUs (AMD EPYC, Intel Xeon).", "PBEsol scan of a sheet's lattice constant in the DFT code (3 atoms): 18 s on 8 vCPUs (AMD EPYC).", "PBEsol relaxation of a clean slab, 2 runs (48 atoms): 10 to 51 s each on 16 vCPUs (AMD EPYC).", "rev-vdW-DF2 scan of a sheet's lattice constant in the DFT code (3 atoms): 22 s on 8 vCPUs (AMD EPYC).", "rev-vdW-DF2 relaxation of a clean slab, 2 runs (48 atoms): 14 to 85 s each on 16 vCPUs (AMD EPYC).", "r²SCAN+rVV10 single point of a clean slab, with the search for lower states, in the DFT code (48 atoms): 231 s on 16 vCPUs (AMD EPYC).", "r²SCAN+rVV10 states of a free atom in the DFT code (1 atoms): 74 s on 8 vCPUs (AMD EPYC).", "r²SCAN+rVV10 relaxation of a bulk metal in the DFT code (1 atoms): 10 s on 8 vCPUs (AMD EPYC).", "r²SCAN+rVV10 single point of a clean slab, for its band edges, in the DFT code (48 atoms): 7 s on one H200.", "PBEsol single point of a clean slab, with the search for lower states, in the DFT code (48 atoms): 54 s on 16 vCPUs (AMD EPYC).", "PBEsol states of a free atom in the DFT code (1 atoms): 20 s on 8 vCPUs (AMD EPYC).", "PBEsol relaxation of a bulk metal in the DFT code (1 atoms): 8 s on 8 vCPUs (AMD EPYC).", "rev-vdW-DF2 single point of a clean slab, with the search for lower states, in the DFT code (48 atoms): 63 s on 16 vCPUs (AMD EPYC).", "rev-vdW-DF2 states of a free atom in the DFT code (1 atoms): 234 s on 8 vCPUs (AMD EPYC).", "rev-vdW-DF2 relaxation of a bulk metal in the DFT code (1 atoms): 9 s on 8 vCPUs (AMD EPYC).", "HSE06+D3(BJ) single point of a clean slab, with the search for lower states, in the DFT code (48 atoms): 40 s on one H200.", "HSE06+D3(BJ) states of a free atom in the DFT code (1 atoms): 105 s on 8 vCPUs (AMD EPYC 9755).", "HSE06+D3(BJ) single point of a clean slab, for its band edges, in the DFT code (48 atoms): 12 s on one H200."]}